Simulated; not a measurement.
{"property": "local vibrational modes of a defect", "host": "4H-SiC", "formula": "SiC", "defect": "Cl on a site of C", "symbol": "Cl_C", "charge": "+3", "space_group_of_the_host": "P6_3mc", "series": ["Local modes of an atom on a site of C in 4H-SiC", "Local modes of Cl_C in 4H-SiC, by charge", "Local modes of Cl_C(+3) across hosts"], "method": "Every value is calculated by DFT, and not measured, in the plane-wave PAW program VASP 6.6.1, and is in the meta-GGA r²SCAN unless it's under another method's name. The cell has 96 sites, on the lattice of r²SCAN in our DFT code, with one mean-value k-point, a cutoff of 500 eV and the PAW files C_GW_new, Cl_GW and Si. Its charge has a uniform background, and its forces no correction for that. Each run began with a rough one in PBEsol, from neutral atoms, whose mismatch in charge can set off a BRMIX warning there. The form and spin that it starts from were the lowest at this charge in HSE06, in a search of many sites, shapes and spins in our DFT code, on an earlier build, in which this charge is stable for some Fermi levels. That leaves out states whose carrier spreads into the host's bands. Such a search misses a lower form in about 4% of cases. r²SCAN relaxed that start, and moved the light atom (Cl#1) by ±0.02 Å along three axes. The other force constants began as the perfect supercell's in r²SCAN, with guessed springs for new bonds. Those that a local mode needs were then calculated, by further moves along it, until at least 95% of it lay along calculated moves. That analysis is by our own code. To compare methods, the screened hybrid HSE06 and the GGAs PBEsol and RPBE were each set to relax the defect in that cell, and to move one light atom there along its stiffest axis. All keep that one lattice. Each method's own would change its values. There is no dispersion term, spin–orbit coupling, temperature or zero-point expansion of the lattice.", "lab_check": "For modes of heavier atoms, r²SCAN passed a check against 45 measured lines in semiconductors, with none in an oxide. It found no mode for one. Its harmonic values of the rest were 2.0% off on average and 9% at worst, and its changes between defects in one host were 8% off, with the right sign in 269 of the 270 that were over 3%. HSE06 was about 2% off, and PBEsol and RPBE 3 to 4% too low. Over both H and heavier atoms, 45 isotope shifts were 4.6% off. Most of the measured lines were read in abstracts, reviews and tables, and no mode in a gap of the host's bands was among them.", "known_error": "In 95 defects in oxides, nitrides and other crystals with wide gaps, a cell of about twice this size changed local modes by 0.5% on average and 2.6% at most, but for one that relaxed otherwise. A 2×2×2 k-mesh changed those of about 120 defects by 0.2% on average and 3% at most. Harder PAW files at 950 eV changed 115 defects' modes by 0.5% on average and 7% at most. Moving every atom changed three defects' by at most 0.2%. A mode near a band's edge can count as local in one cell and not in another, and one can be missed if it's weakly localised, above all in a gap, or if it lies mostly on a displaced neighbour. Under 1,000 cm⁻¹ HSE06's values, which come from its forces, are now and then rough. ", "definitions": "A local mode here lies outside the perfect crystal's phonon bands (over 1% above their top, or in a gap and 2.5% clear of them), and has at least 30% of its kinetic energy on the light atoms and their neighbours. The defect's other atoms may have modes of their own, which are given apart, and only where they were calculated and lie over 2% above the bands. The point group is that of the atoms within about 3 Å of the defect, to 0.05 Å. Modes that it makes degenerate are given as one, at their mean, since the cell's shape and its k-points can split them, and can lower the point group too. Wavenumbers are harmonic unless they're called anharmonic, and are for each element's commonest isotope. Whether a mode shows in infrared absorption or Raman scattering isn't calculated. A light atom's force constants and own wavenumbers are with every other atom held, along its three principal axes, and aren't lines of a spectrum. Its quartiles are those of the wavenumbers among which its kinetic energy along that axis is shared once all atoms move. Inside the host's bands these are rough, since they rest mostly on the perfect crystal's force constants, and are no sharp lines. A small v is a vacancy.", "structure_in_r²SCAN": {"shape": "One Cl lies on a 4-fold site of C, with 4 Si at 2.27 to 2.36 Å.", "point_group": "C3v", "atoms_Å": {"Cl#1": "0.000 0.000 0.000", "Si#2": "0.003 -2.124 0.806", "Si#3": "-1.841 1.063 0.805", "Si#4": "1.844 1.062 0.805", "Si#5": "0.004 -0.002 -2.357"}, "largest_force_left_eV/Å": 0.005}, "electrons_in_r²SCAN": {"net_spin_μB": 0, "least_gap_within_one_spin_at_the_k_point_eV": 2.46, "energies_of_other_net_spins_above_it_unrelaxed_eV": {"2 μB": 2.46}}, "top_of_the_host's_phonon_bands_in_r²SCAN": "956 cm⁻¹, from the force constants of a perfect cell of 160 sites. Those lack the long-range field of the longest longitudinal optical waves, which may lie higher, or in a gap. Without that field a gap among the optical bands can also close, and a mode in it then isn't listed.", "local_modes": "In r²SCAN none was found about Cl#1, whose motion is shared among the host's own modes, or only weakly localised.", "light_atoms_in_r²SCAN": [{"atom": "Cl#1", "neighbours_Å": {"Si#2": 2.272, "Si#3": 2.273, "Si#4": 2.275, "Si#5": 2.357}, "principal_axes": [{"axis": "-0.91 0.41 -0.11", "force_constant_eV/Å²": 11.4, "own_wavenumber_cm⁻¹": 297, "quartiles_cm⁻¹": [250, 270, 330]}, {"axis": "0.40 0.91 0.05", "force_constant_eV/Å²": 11.3, "own_wavenumber_cm⁻¹": 296, "quartiles_cm⁻¹": [250, 280, 330]}, {"axis": "-0.12 0.00 0.99", "force_constant_eV/Å²": 11.2, "own_wavenumber_cm⁻¹": 295, "quartiles_cm⁻¹": [230, 290, 320]}]}], "own_wavenumber_of_Cl#1_along_its_stiffest_axis": {"by_method_cm⁻¹": {"r²SCAN": 297, "HSE06": 296, "PBEsol": 289, "RPBE": 293}, "methods'_range_as_%_of_their_mean": 2.9}, "bonds_by_method_Å": {"mean from Cl#1 to Si#2, Si#3, Si#4 and Si#5": {"r²SCAN": 2.294, "HSE06": 2.296, "PBEsol": 2.296, "RPBE": 2.299}}, "host_crystal": {"primitive_cell_Å": ["3.0779 0.0000 0.0000", "-1.5390 2.6655 0.0000", "0.0000 0.0000 10.0772"], "supercell_matrices": {"96 sites": [[4, 2, 0], [-2, 2, 0], [1, 2, 1]]}}, "run_times": ["r²SCAN relaxation, force constants and local modes, in VASP, in the small cell (96 atoms): 575 s on 16 vCPUs (AMD EPYC).", "HSE06 relaxation and displacements, in VASP, in the small cell (96 atoms): 433 s on 32 vCPUs (AMD EPYC).", "PBEsol relaxation and displacements, in VASP, in the small cell (96 atoms): 158 s on 16 vCPUs (AMD EPYC).", "RPBE relaxation and displacements, in VASP, in the small cell (96 atoms): 251 s on 16 vCPUs (AMD EPYC).", "r²SCAN single point at another spin, in VASP, in the small cell (96 atoms): 189 s on 16 vCPUs (Intel Xeon)."]}